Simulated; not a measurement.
{"formula": "Ba4Ta2WO12", "space_group": "R3m", "property": "elastic stiffness", "method": {"name": "r²SCAN, from the stresses under strains of about 1% with the atoms relaxed, at 0 K", "program": "dft", "known_error": "In our tests of r²SCAN on semiconductors and insulators without moments, the bulk modulus was typically 6% from the measured one (167 crystals), and the shear modulus 4%, mostly too high (57)."}, "notes": ["The constants are the independent ones, in Voigt's notation, with x along a and y in the plane of a and b.", "The first three moduli are a polycrystal's, as Hill's means of Reuss's and Voigt's bounds, and they give the sound speeds and the Debye temperature. The hydrostatic bulk modulus is a single crystal's, in the limit of zero pressure. The minimum conductivity is Cahill's estimate of what vibrations alone would carry in the same solid fully disordered, at high temperature, and isn't the crystal's.", "An elastically stable crystal can still have unstable vibrations.", "The values leave out spin–orbit coupling.", "The remaining notes are on the crystal's structure and ground state.", "In a wide-gap oxide of Ti, V, Nb, Ta, Mo or W, the gap in r²SCAN is typically 0 to 15% below the measured edge of absorption, by our tests.", "With spin–orbit coupling a gap in r²SCAN is usually too narrow, so it needn't be nearer the real one than the gap without."], "values": {"bulk_modulus_GPa": 121, "shear_modulus_GPa": 64.4, "young_modulus_GPa": 164, "poisson_ratio": 0.27, "elastically_stable": true, "elastic_constants_GPa": {"C11": 242, "C12": 79.1, "C13": 67.6, "C33": 184, "C44": 52.1, "C14": 15.5}, "density_g_per_cm3": 7.87, "hydrostatic_bulk_modulus_GPa": 119, "bulk_modulus_bounds_GPa": [119, 122], "shear_modulus_bounds_GPa": [61.4, 67.4], "universal_anisotropy_index": 0.5, "bulk_over_shear_modulus": 1.87, "young_moduli_along_x_y_z_GPa": [196, 196, 156], "linear_compressibilities_along_x_y_z_per_TPa": [2.33, 2.33, 3.72], "longitudinal_sound_speed_km_per_s": 5.12, "transverse_sound_speed_km_per_s": 2.86, "mean_sound_speed_km_per_s": 3.19, "debye_temperature_K": 391, "minimum_lattice_thermal_conductivity_W_per_m_K": 1.0}, "structure": {"cell": {"a": 5.779, "c": 28.181}, "sites": [["Ba", "3a", 0, 0, 0], ["Ba", "3a", 0, 0, 0.1505], ["Ba", "3a", 0, 0, 0.4218], ["Ba", "3a", 0, 0, 0.5782], ["Ta", "3a", 0, 0, 0.2883], ["Ta", "3a", 0, 0, 0.7105], ["W", "3a", 0, 0, 0.8671], ["O", "9b", 0.1634, 0.8366, 0.7418], ["O", "9b", 0.1639, 0.8361, 0.3269], ["O", "9b", 0.1654, 0.8346, 0.9137], ["O", "9b", 0.1754, 0.8246, 0.5026]], "relaxed_in": "r²SCAN", "starting_structure": "a guess, made by putting other elements into another crystal's structure, and relaxing or resizing it with learned potentials"}, "ground_state": {"method": "r²SCAN", "program": "dft", "energy_above_hull_meV_per_atom": 0, "magnetic_order": "none"}, "run_times": {"this_property": ["r²SCAN relaxation in a fixed cell for the elastic constants, 5 runs (19 atoms, 64 k-points): from 12 s (5 steps) to 31 s (8 steps) on 16 vCPUs (AMD EPYC), summing to 1.9 min."]}}